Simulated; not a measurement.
{"material": "Pnnm RuSb₂(010) on I4₁/a CaZnF₄(101)", "family": "junctions of semiconductors and insulators", "design": {"substrate": "CaZnF4", "film": "RuSb2", "fit": 1}, "method": "One abrupt interface between two stoichiometric slabs in vacuum, at 0 K, with the film strained to the substrate. Indices are on the axes of each space group's standard setting. Each crystal was relaxed beforehand in r²SCAN+rVV10 in VASP. The learned potential PET-MAD ranked its faces and endings, and with D3 chose the arrangement, and but for magnetic metals and some other magnets set the film's thinning and inner displacements and each slab's far face, which DFT holds as they are. r²SCAN+rVV10 in our DFT code (PAW, 480 eV, dipole correction) relaxed up to 6 Å on each side of the interface, and the same atoms of each slab alone, for up to three pairs of endings. The values are those of the pair with the highest work of separation less the cost of its two cuts, which is the potential's less what the bare slabs gain in DFT. Band edges are those of the unstrained bulk crystals in HSE06, plus any spin–orbit shift from r²SCAN in VASP, lined up by the atoms' potentials in each slab's middle, and followed to the interface along any field there.", "check_against_measurements": {"summary": "The valence offsets were compared with published measurements on 103 pairs, whatever face was measured, and the conduction offsets on 40, many of them derived from measured gaps. They were 0.91 and 0.93 eV off (root mean square). Half of the valence offsets were within 0.38 eV, but 19 missed by over 1 eV, and the worst by 3.9 eV. Sorted afterwards, those with a face that is said to be made neutral by a partly filled plane, or with a warning of a field, did no better than predicting no change, and those with a gap of over 6 eV were about 1.2 eV off. The work and the dipole are unchecked. About a fifth of the library was added after this comparison: most of its magnets, ordered alloys and semimetals, every crystal of over 24 atoms, and those with Pr, Nd or a noble gas.", "properties": {"valence offset": {"bar": "missed, with a mean error in a change of 0.92 eV, against a bar of 0.35 and 1.76 for predicting no change", "least_change_taken_as_resolved": "0.95 eV"}, "conduction offset": {"bar": "missed, with a mean error in a change of 0.70 eV, against a bar of 0.35 and 1.42 for predicting no change", "least_change_taken_as_resolved": "0.95 eV"}}}, "known_limit": "Our DFT code often warns that a k-mesh, which is shifted off Γ, lacks the crystal's symmetry. For 107 bulk crystals with that warning, the HSE06 gaps were within 0.1 eV of VASP's. Its effect on the slabs is untested.", "warnings": ["Nothing tests how far the two crystals would react in time, or whether this interface could be grown. Other faces, endings or oxygen contents can give very different values."], "caution": "Some of these results are doubtful; see the notes after them.", "substrate": {"formula": "CaZnF4", "space_group": "I4_1/a", "lattice_lengths_A": [5.239, 5.239, 10.921], "face": "(101)", "cells_in_the_ending": 1, "outer_planes_before_relaxing": "F, Zn at 0.4 Å, F at 0.9 Å, F at 1.2 Å", "on_the_relaxed_bare_face": "each element's outermost atom lies at a depth of 0.0 Å for F, 0.8 Å for Zn and 1.4 Å for Ca", "hse06_gap_eV": 7.82, "r2scan_rvv10_gap_without_spin_orbit_coupling_eV": 6.02, "spin_orbit_coupling_included": true, "bare_ionisation_energy_eV": 10.13, "bare_electron_affinity_eV": 2.31}, "film": {"formula": "RuSb2", "space_group": "Pnnm", "lattice_lengths_A": [5.96, 6.696, 3.201], "face": "(010)", "cells_in_the_ending": 1, "outer_planes_before_relaxing": "Sb, Ru at 0.9 Å, Sb at 1.9 Å", "on_the_relaxed_bare_face": "each element's outermost atom lies at a depth of 0.0 Å for Sb and 1.2 Å for Ru", "note": "The lattice lengths are the unstrained crystal's, and the bare levels the strained film's.", "hse06_gap_eV": 0.52, "r2scan_rvv10_gap_without_spin_orbit_coupling_eV": 0.17, "spin_orbit_coupling_included": true, "bare_ionisation_energy_eV": 5.33, "bare_electron_affinity_eV": 4.81}, "fit": "5 cells of RuSb₂(010) on 3 of CaZnF₄(101), with [10-1] along [11-1], in 95.2 Å² and 249 atoms; the film is strained by +2.8% and −2.9% in the plane and +0.2% along its normal", "values": {"valence_offset_eV": 4.46, "conduction_offset_eV": -2.84, "work_of_separation_J_per_m2": 0.47, "shortest_distance_across_A": 2.02, "interface_dipole_eV": -0.34, "alignment": "straddling (type I), with the lower conduction edge in RuSb₂ and the higher valence edge in RuSb₂"}, "standard_errors": {}, "definitions": {"valence_offset_eV": "The film's valence edge less the substrate's.", "conduction_offset_eV": "The film's conduction edge less the substrate's.", "work_of_separation_J_per_m2": "The energy to part the interface into two relaxed slabs, with the film still strained.", "shortest_distance_across_A": "The shortest distance between an atom of the substrate and one of the film.", "interface_dipole_eV": "How far joining raises the film's levels against the substrate's, from where a common vacuum level puts them."}, "search": ["the learned potential PET-MAD, with D3's dispersion, relaxed 32 placings of 2 pairs of endings, and has a work of separation of 0.62 J/m² for this one", "CaZnF₄ ends, before relaxing and in one cell of its face, in F, Zn at 0.4 Å, F at 0.9 Å, F at 1.2 Å", "RuSb₂ ends, before relaxing and in one cell of its face, in Sb, Ru at 0.9 Å, Sb at 1.9 Å"], "other_endings": ["in the same DFT with CaZnF₄ ending in CaF, F at 0.5 Å, F at 0.8 Å, Zn at 1.3 Å, which ranks 0.27 J/m² behind: valence offset +3.44 eV, conduction offset −3.86 eV, dipole +0.23 eV and work of separation 0.27 J/m², with a bare ionisation energy of 8.54 eV for CaZnF₄ and Sb–F nearest across (its joined cell's furthest atom, of F, moved 0.75 Å; less sure, for next to no gap in the joined cell)"], "bonding": "shortest distance across 2.02 Å (Sb–F, the film's atom first); contacts within 1.17 times their covalent radii and 0.7 Å of both atoms' shortest: Sb–F 1.1 per nm² at 2.02 Å, Ru–F 1.1 per nm² at 2.18 Å, Sb–Zn 2.1 per nm² at 2.61–2.67 Å, Ru–Zn 1.1 per nm² at 2.78 Å, Sb–Ca 2.1 per nm² at 3.45–3.49 Å", "structure": {"cell_A": [[-2.62, 6.056, 0.0], [-13.099, -6.056, 0.0], [0.0, 0.0, 56.0]], "symbols": "F Zn F F Ca F F Ca F F Zn F F Zn F F Ca F F Ca F F Zn F F Zn F F Ca F F Ca F F Zn F F Zn F F Ca F F Ca F F Zn F F Zn F F Ca F F Ca F F Zn F F Zn F F Ca F F Ca F F Zn F F Zn F F Ca F F Ca F F Zn F F Zn F F Ca F F Ca F F Zn F F Zn F F Ca F F Ca F F Zn F F Zn F F Ca F F Ca F F Zn F F Zn F F Ca F F Ca F F Zn F F Zn F F Ca F F Ca F F Zn F Sb Ru Sb Sb Ru Sb Sb Ru Sb Sb Ru Sb Sb Ru Sb Sb Ru Sb Sb Ru Sb Sb Ru Sb Sb Ru Sb Sb Ru Sb Sb Ru Sb Sb Ru Sb Sb Ru Sb Sb Ru Sb Sb Ru Sb Sb Ru Sb Sb Ru Sb Sb Ru Sb Sb Ru Sb Sb Ru Sb Sb Ru Sb Sb Ru Sb Sb Ru Sb Sb Ru Sb Sb Ru Sb Sb Ru Sb Sb Ru Sb Sb Ru Sb Sb Ru Sb Sb Ru Sb Sb Ru Sb Sb Ru Sb Sb Ru Sb Sb Ru Sb Sb Ru Sb", "substrate_atoms": 144, "positions_from_the_learned_potential_A": [[-9.7, 0.3, 6.99], [-5.44, 1.7, 7.79], [-6.79, 3.23, 7.84], [-4.32, 3.27, 8.05], [-3.13, -0.93, 8.39], [-7.03, 0.83, 8.52], [-9.62, 0.86, 9.55], [-8.1, 2.66, 9.64], [-4.11, 4.82, 10.21], [-4.07, -1.71, 10.44], [-5.51, 0.07, 10.97], [-6.7, 1.61, 11.18], [-9.23, 2.66, 11.64], [-5.33, 4.04, 11.88], [-9.52, 0.07, 12.46], [-1.66, -0.59, 12.78], [-7.86, 1.52, 13.18], [-6.59, 3.5, 13.29], [-3.89, 3.14, 14.24], [-5.24, -0.94, 14.36], [-6.19, 1.17, 14.75], [-8.81, 0.51, 15.07], [-5.24, 2.66, 15.54], [-6.59, 3.97, 15.97], [-3.89, 4.94, 16.29], [-7.86, 0.2, 16.72], [-4.28, 2.34, 17.19], [-6.9, 1.68, 17.5], [-5.24, -2.27, 17.9], [-3.97, -0.29, 18.01], [-3.89, 5.41, 18.97], [-5.24, 1.33, 19.08], [-6.19, 3.44, 19.48], [-8.81, 2.78, 19.8], [-2.63, -1.11, 20.25], [-9.11, 0.2, 20.67], [-6.42, 1.23, 21.13], [-7.85, 2.48, 21.41], [-4.29, 4.57, 21.88], [-6.91, 3.89, 22.33], [-10.31, -0.07, 22.58], [-9.15, 1.95, 22.72], [-6.26, 1.51, 24.17], [-5.19, 3.72, 23.86], [-3.64, -0.3, 24.13], [-3.65, 5.17, 24.47], [-7.17, 0.28, 25.44], [-9.71, 2.11, 25.48], [-4.47, 0.3, 6.99], [-13.3, -4.36, 7.79], [-1.55, 3.23, 7.84], [-12.18, -2.78, 8.05], [-13.61, -0.93, 8.39], [-1.79, 0.83, 8.52], [-4.39, 0.86, 9.55], [-2.86, 2.66, 9.64], [-11.97, -1.24, 10.21], [-14.55, -1.71, 10.44], [-0.27, 0.07, 10.97], [-1.46, 1.61, 11.18], [-3.99, 2.66, 11.64], [-13.19, -2.02, 11.88], [-4.28, 0.07, 12.46], [-12.14, -0.59, 12.78], [-2.62, 1.52, 13.18], [-14.45, -2.56, 13.29], [-11.75, -2.91, 14.24], [-2.62, 5.12, 14.36], [-0.95, 1.17, 14.75], [-3.57, 0.51, 15.07], [-13.1, -3.4, 15.54], [-14.45, -2.09, 15.97], [-11.75, -1.12, 16.29], [-2.62, 0.2, 16.72], [-12.14, -3.72, 17.19], [-1.66, 1.68, 17.5], [-2.62, 3.79, 17.9], [-14.45, -0.29, 18.01], [-11.75, -0.65, 18.97], [-13.1, -4.73, 19.08], [-14.05, -2.62, 19.48], [-3.57, 2.78, 19.8], [-13.15, -1.08, 20.19], [-3.95, 0.2, 20.78], [-1.26, 1.2, 21.11], [-2.65, 2.49, 21.43], [-12.12, -1.42, 21.79], [-14.8, -2.05, 22.18], [-5.31, -0.05, 22.67], [-3.84, 2.04, 22.96], [-1.3, 1.8, 23.81], [-13.08, -2.42, 23.56], [-13.94, -0.44, 24.32], [-11.33, -1.25, 24.29], [-2.93, 1.4, 24.78], [-3.98, 2.8, 25.73], [-14.94, 0.3, 6.99], [-10.68, 1.7, 7.79], [-9.41, -2.82, 7.84], [-6.94, -2.78, 8.05], [-8.37, -0.93, 8.39], [-12.27, 0.83, 8.52], [-12.24, -5.19, 9.55], [-10.72, -3.4, 9.64], [-6.73, -1.24, 10.21], [-9.31, -1.71, 10.44], [-10.75, 0.07, 10.97], [-11.94, 1.61, 11.18], [-11.85, -3.4, 11.64], [-7.95, -2.02, 11.88], [-14.76, 0.07, 12.46], [-6.9, -0.59, 12.78], [-10.48, -4.53, 13.18], [-9.21, -2.56, 13.29], [-6.51, -2.91, 14.24], [-10.48, -0.94, 14.36], [-11.43, 1.17, 14.75], [-14.05, 0.51, 15.07], [-7.86, -3.4, 15.54], [-9.21, -2.09, 15.97], [-6.51, -1.12, 16.29], [-13.1, 0.2, 16.72], [-9.52, 2.34, 17.19], [-9.52, -4.38, 17.5], [-10.48, -2.27, 17.9], [-9.21, -0.29, 18.01], [-6.51, -0.65, 18.97], [-10.48, 1.33, 19.08], [-8.81, -2.62, 19.48], [-11.43, -3.28, 19.8], [-7.85, -1.18, 20.22], [-14.42, 0.25, 20.75], [-11.67, 1.15, 21.03], [-10.5, -3.71, 21.42], [-6.93, -1.46, 21.91], [-9.51, -2.22, 22.2], [-0.02, 0.02, 22.75], [-11.81, -4.09, 22.81], [-11.64, 1.45, 23.66], [-7.87, -2.59, 23.73], [-8.65, -0.45, 24.32], [-6.22, -1.21, 24.58], [-12.4, 0.41, 25.09], [-10.16, -4.01, 26.01], [-4.1, 1.41, 49.01], [-15.41, 0.14, 47.87], [-2.26, 0.17, 47.09], [-3.56, 3.21, 45.56], [-3.15, 0.8, 44.64], [-0.64, 0.82, 43.69], [-4.04, 1.43, 42.24], [-12.86, -5.86, 41.28], [-2.28, 0.18, 40.33], [-3.59, 3.2, 38.88], [-3.16, 0.8, 37.93], [-0.64, 0.82, 36.98], [-4.04, 1.43, 35.52], [-12.86, -5.86, 34.57], [-2.28, 0.18, 33.62], [-3.59, 3.2, 32.17], [-3.18, 0.78, 31.2], [-0.66, 0.82, 30.31], [-4.07, 1.37, 28.77], [-12.88, -5.79, 27.99], [-2.18, 0.16, 26.95], [-6.2, -1.01, 49.01], [-4.41, 3.78, 47.87], [-6.98, 3.8, 47.09], [-5.66, 0.79, 45.56], [-5.25, -1.62, 44.64], [-5.35, 4.46, 43.69], [-6.14, -0.99, 42.24], [-4.47, 3.83, 41.28], [-6.99, 3.81, 40.33], [-5.69, 0.78, 38.88], [-5.26, -1.62, 37.93], [-5.35, 4.46, 36.98], [-6.14, -0.99, 35.52], [-4.47, 3.83, 34.57], [-6.99, 3.81, 33.62], [-5.69, 0.78, 32.17], [-5.26, -1.62, 31.19], [-5.34, 4.43, 30.22], [-6.11, -1.0, 28.73], [-4.52, 3.76, 27.86], [-6.94, 3.79, 26.83], [-8.29, -3.43, 49.01], [-6.5, 1.35, 47.87], [-9.08, 1.38, 47.09], [-7.76, -1.63, 45.56], [-9.96, 2.01, 44.64], [-7.45, 2.03, 43.69], [-8.23, -3.42, 42.24], [-6.57, 1.41, 41.28], [-9.09, 1.39, 40.33], [-7.78, -1.64, 38.88], [-9.97, 2.01, 37.93], [-7.45, 2.03, 36.98], [-8.23, -3.42, 35.52], [-6.57, 1.41, 34.57], [-9.09, 1.39, 33.62], [-7.78, -1.64, 32.17], [-9.99, 2.03, 31.22], [-7.44, 2.03, 30.3], [-8.41, -3.27, 28.93], [-6.66, 1.42, 27.87], [-9.14, 1.52, 27.3], [-13.01, 0.2, 49.01], [-8.6, -1.07, 47.87], [-11.17, -1.04, 47.09], [-9.85, -4.06, 45.56], [-12.06, -0.41, 44.64], [-9.54, -0.39, 43.69], [-12.95, 0.22, 42.24], [-8.66, -1.02, 41.28], [-11.19, -1.03, 40.33], [-9.88, -4.07, 38.88], [-12.07, -0.41, 37.93], [-9.54, -0.39, 36.98], [-12.95, 0.22, 35.52], [-8.66, -1.02, 34.57], [-11.19, -1.03, 33.62], [-9.88, -4.07, 32.17], [-12.08, -0.41, 31.24], [-9.56, -0.38, 30.32], [-13.0, 0.22, 28.87], [-8.71, -0.91, 27.94], [-11.18, -0.98, 27.03], [-2.01, 3.83, 49.01], [-10.69, -3.49, 47.87], [-13.27, -3.47, 47.09], [-14.57, -0.42, 45.56], [-14.15, -2.83, 44.64], [-11.64, -2.81, 43.69], [-1.95, 3.85, 42.24], [-10.76, -3.44, 41.28], [-13.28, -3.46, 40.33], [-14.59, -0.43, 38.88], [-14.16, -2.83, 37.93], [-11.64, -2.81, 36.98], [-1.95, 3.85, 35.52], [-10.76, -3.44, 34.57], [-13.28, -3.46, 33.62], [-14.59, -0.43, 32.17], [-14.18, -2.83, 31.21], [-11.67, -2.82, 30.28], [-1.96, 3.84, 28.76], [-10.85, -3.43, 27.94], [-13.28, -3.43, 26.87]], "relaxed_positions_A": [[-9.7, 0.3, 6.99], [-5.44, 1.7, 7.79], [-6.79, 3.23, 7.84], [-4.32, 3.27, 8.05], [-3.13, -0.93, 8.39], [-7.03, 0.83, 8.52], [-9.62, 0.86, 9.55], [-8.1, 2.66, 9.64], [-4.11, 4.82, 10.21], [-4.07, -1.71, 10.44], [-5.51, 0.07, 10.97], [-6.7, 1.61, 11.18], [-9.23, 2.66, 11.64], [-5.33, 4.04, 11.88], [-9.52, 0.07, 12.46], [-1.66, -0.59, 12.78], [-7.86, 1.52, 13.18], [-6.59, 3.5, 13.29], [-3.89, 3.14, 14.24], [-5.24, -0.94, 14.36], [-6.19, 1.17, 14.75], [-8.81, 0.51, 15.07], [-5.24, 2.66, 15.54], [-6.59, 3.97, 15.97], [-3.89, 4.94, 16.29], [-7.86, 0.2, 16.72], [-4.28, 2.34, 17.19], [-6.9, 1.68, 17.5], [-5.24, -2.27, 17.9], [-3.97, -0.29, 18.01], [-3.89, 5.41, 18.97], [-5.24, 1.33, 19.08], [-6.19, 3.44, 19.48], [-8.81, 2.78, 19.8], [-2.63, -1.12, 20.27], [-9.12, 0.19, 20.66], [-6.44, 1.21, 21.09], [-7.85, 2.49, 21.43], [-4.24, 4.57, 21.85], [-6.87, 3.91, 22.27], [-10.3, -0.05, 22.6], [-9.16, 1.98, 22.72], [-6.3, 1.54, 24.08], [-5.16, 3.7, 23.84], [-3.58, -0.31, 24.05], [-3.58, 5.11, 24.43], [-7.16, 0.36, 25.43], [-9.68, 2.16, 25.54], [-4.47, 0.3, 6.99], [-13.3, -4.36, 7.79], [-1.55, 3.23, 7.84], [-12.18, -2.78, 8.05], [-13.61, -0.93, 8.39], [-1.79, 0.83, 8.52], [-4.39, 0.86, 9.55], [-2.86, 2.66, 9.64], [-11.97, -1.24, 10.21], [-14.55, -1.71, 10.44], [-0.27, 0.07, 10.97], [-1.46, 1.61, 11.18], [-3.99, 2.66, 11.64], [-13.19, -2.02, 11.88], [-4.28, 0.07, 12.46], [-12.14, -0.59, 12.78], [-2.62, 1.52, 13.18], [-14.45, -2.56, 13.29], [-11.75, -2.91, 14.24], [-2.62, 5.12, 14.36], [-0.95, 1.17, 14.75], [-3.57, 0.51, 15.07], [-13.1, -3.4, 15.54], [-14.45, -2.09, 15.97], [-11.75, -1.12, 16.29], [-2.62, 0.2, 16.72], [-12.14, -3.72, 17.19], [-1.66, 1.68, 17.5], [-2.62, 3.79, 17.9], [-14.45, -0.29, 18.01], [-11.75, -0.65, 18.97], [-13.1, -4.73, 19.08], [-14.05, -2.62, 19.48], [-3.57, 2.78, 19.8], [-13.14, -1.09, 20.22], [-3.97, 0.18, 20.73], [-1.27, 1.19, 21.06], [-2.63, 2.51, 21.44], [-12.07, -1.44, 21.77], [-14.74, -2.03, 22.12], [-5.28, -0.03, 22.66], [-3.86, 2.02, 22.89], [-1.31, 1.8, 23.75], [-13.08, -2.4, 23.57], [-13.92, -0.39, 24.28], [-11.34, -1.22, 24.23], [-2.9, 1.36, 24.79], [-4.02, 2.72, 25.64], [-14.94, 0.3, 6.99], [-10.68, 1.7, 7.79], [-9.41, -2.82, 7.84], [-6.94, -2.78, 8.05], [-8.37, -0.93, 8.39], [-12.27, 0.83, 8.52], [-12.24, -5.19, 9.55], [-10.72, -3.4, 9.64], [-6.73, -1.24, 10.21], [-9.31, -1.71, 10.44], [-10.75, 0.07, 10.97], [-11.94, 1.61, 11.18], [-11.85, -3.4, 11.64], [-7.95, -2.02, 11.88], [-14.76, 0.07, 12.46], [-6.9, -0.59, 12.78], [-10.48, -4.53, 13.18], [-9.21, -2.56, 13.29], [-6.51, -2.91, 14.24], [-10.48, -0.94, 14.36], [-11.43, 1.17, 14.75], [-14.05, 0.51, 15.07], [-7.86, -3.4, 15.54], [-9.21, -2.09, 15.97], [-6.51, -1.12, 16.29], [-13.1, 0.2, 16.72], [-9.52, 2.34, 17.19], [-9.52, -4.38, 17.5], [-10.48, -2.27, 17.9], [-9.21, -0.29, 18.01], [-6.51, -0.65, 18.97], [-10.48, 1.33, 19.08], [-8.81, -2.62, 19.48], [-11.43, -3.28, 19.8], [-7.84, -1.18, 20.26], [-14.43, 0.25, 20.72], [-11.69, 1.16, 21.01], [-10.48, -3.66, 21.44], [-6.88, -1.47, 21.9], [-9.45, -2.18, 22.18], [-0.0, 0.04, 22.74], [-11.82, -4.06, 22.77], [-11.63, 1.5, 23.67], [-7.86, -2.55, 23.77], [-8.65, -0.42, 24.31], [-6.21, -1.15, 24.55], [-12.37, 0.44, 25.11], [-10.18, -3.97, 26.03], [-4.1, 1.42, 49.07], [-15.41, 0.15, 47.93], [-2.27, 0.18, 47.15], [-3.57, 3.22, 45.62], [-3.15, 0.81, 44.71], [-0.64, 0.84, 43.75], [-4.05, 1.44, 42.3], [-12.86, -5.85, 41.35], [-2.28, 0.19, 40.4], [-3.59, 3.22, 38.94], [-3.16, 0.81, 37.99], [-0.64, 0.84, 37.04], [-4.05, 1.44, 35.59], [-12.86, -5.85, 34.63], [-2.28, 0.19, 33.68], [-3.59, 3.22, 32.23], [-3.19, 0.8, 31.27], [-0.67, 0.83, 30.36], [-4.08, 1.4, 28.86], [-12.9, -5.8, 28.06], [-2.22, 0.19, 27.03], [-6.2, -1.0, 49.07], [-4.41, 3.79, 47.93], [-6.98, 3.81, 47.15], [-5.66, 0.8, 45.62], [-5.25, -1.61, 44.71], [-5.36, 4.47, 43.75], [-6.14, -0.98, 42.3], [-4.48, 3.84, 41.35], [-7.0, 3.82, 40.4], [-5.69, 0.79, 38.94], [-5.26, -1.61, 37.99], [-5.36, 4.47, 37.04], [-6.14, -0.98, 35.59], [-4.48, 3.84, 34.63], [-7.0, 3.82, 33.68], [-5.69, 0.79, 32.23], [-5.26, -1.61, 31.26], [-5.37, 4.45, 30.29], [-6.1, -1.01, 28.75], [-4.53, 3.8, 27.97], [-6.91, 3.77, 26.81], [-8.3, -3.42, 49.07], [-6.5, 1.37, 47.93], [-9.08, 1.39, 47.15], [-7.76, -1.62, 45.62], [-9.97, 2.02, 44.71], [-7.45, 2.05, 43.75], [-8.24, -3.4, 42.3], [-6.57, 1.42, 41.35], [-9.09, 1.4, 40.4], [-7.78, -1.63, 38.94], [-9.98, 2.03, 37.99], [-7.45, 2.05, 37.04], [-8.24, -3.4, 35.59], [-6.57, 1.42, 34.63], [-9.09, 1.4, 33.68], [-7.78, -1.63, 32.23], [-9.98, 2.03, 31.27], [-7.45, 2.05, 30.34], [-8.41, -3.28, 29.0], [-6.67, 1.41, 27.96], [-9.13, 1.52, 27.36], [-13.01, 0.21, 49.07], [-8.6, -1.06, 47.93], [-11.17, -1.03, 47.15], [-9.85, -4.04, 45.62], [-12.06, -0.4, 44.71], [-9.55, -0.37, 43.75], [-12.95, 0.23, 42.3], [-8.67, -1.0, 41.35], [-11.19, -1.02, 40.4], [-9.88, -4.05, 38.94], [-12.07, -0.4, 37.99], [-9.55, -0.37, 37.04], [-12.95, 0.23, 35.59], [-8.67, -1.0, 34.63], [-11.19, -1.02, 33.68], [-9.88, -4.05, 32.23], [-12.1, -0.39, 31.31], [-9.58, -0.37, 30.37], [-12.98, 0.25, 28.93], [-8.71, -0.91, 28.02], [-11.19, -0.94, 27.06], [-2.01, 3.85, 49.07], [-10.7, -3.48, 47.93], [-13.27, -3.45, 47.15], [-14.57, -0.41, 45.62], [-14.16, -2.82, 44.71], [-11.64, -2.8, 43.75], [-1.95, 3.86, 42.3], [-10.76, -3.43, 41.35], [-13.28, -3.44, 40.4], [-14.6, -0.42, 38.94], [-14.17, -2.82, 37.99], [-11.64, -2.8, 37.04], [-1.95, 3.86, 35.59], [-10.76, -3.43, 34.63], [-13.28, -3.44, 33.68], [-14.6, -0.42, 32.23], [-14.18, -2.82, 31.27], [-11.69, -2.79, 30.34], [-1.96, 3.84, 28.83], [-10.85, -3.39, 28.02], [-13.26, -3.44, 26.9]], "largest_force_eV_per_A": 0.055}, "notes_on_the_results": {"warnings": ["The joined cell has next to no gap in r²SCAN, so the offsets depend on how the states there are filled.", "The joined cell has rearranged, moving an atom of F in CaZnF₄ by 1.8 Å, and another search could end elsewhere.", "The crystals have begun to react or mix, and the values include that. These atoms have lost at least half of their shortest bonds to their own crystal, and are bonded to the other: 1 F of CaZnF₄ (from Zn to Sb)."]}, "run_times": ["structure search with the learned potential PET-MAD and D3 (249 atoms): 766 s on 16 vCPUs (AMD EPYC).", "r²SCAN+rVV10 potentials and edges of a bulk crystal in our DFT code, 2 runs (6 to 12 atoms): 5 to 9 s each on 16 vCPUs (AMD EPYC).", "HSE06 band edges of a bulk crystal in our DFT code, 2 runs (6 to 12 atoms): 11 to 38 s each on 16 vCPUs (AMD EPYC, Intel Xeon).", "r²SCAN+rVV10 relaxation of a slab in our DFT code, 2 runs (249 atoms): 1,849 to 3,429 s each on 60 vCPUs (Intel Xeon).", "r²SCAN+rVV10 single point of a slab in our DFT code, 2 runs (249 atoms): 448 to 661 s each on 60 vCPUs (Intel Xeon).", "r²SCAN+rVV10 relaxation of a slab in our DFT code, 3 runs (105 to 144 atoms): 155 to 568 s each on 16 vCPUs (AMD EPYC, Intel Xeon).", "r²SCAN+rVV10 single point of a slab in our DFT code, 3 runs (105 to 144 atoms): 84 to 185 s each on 16 vCPUs (AMD EPYC, Intel Xeon)."]}